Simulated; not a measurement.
{"property": "capture of carriers at a defect's level", "host": "anatase TiO₂", "formula": "TiO2", "space_group": "I4_1/amd", "defect": "Zn on a site of Ti", "symbol": "Zn_Ti", "level": "(0/-1)", "method": "Every value is calculated by DFT, and not measured, in a plane-wave PAW program. The cell has 162 sites, on r²SCAN's lattice. Each charge's start came from a search of many sites, shapes and spins in r²SCAN and HSE06. HSE06 relaxed those starts. To find two states that a downhill path joins, one charge's structure is then given the other charge and relaxed. There is no spin–orbit coupling, dispersion term, vibrational entropy or narrowing of the gap by vibrations.", "no_result_in_HSE06": "When the lowest Zn_Ti(0) was given an electron, a carrier stayed spread over the cell as it relaxed. When the lowest Zn_Ti(-1) was given a hole, it relaxed to a state 2.12 eV above the lowest Zn_Ti(0). No two localised states with their level in the gap were obtained. So it has no curves, which doesn't show that the real defect lacks this level.", "run_times": ["HSE06 relaxation and search for lower electronic states in the DFT code, 4 runs (162 atoms): 32 to 53 s each on one H100."]}